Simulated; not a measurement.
{"formula": "RaSbO2I", "space_group": "Cmcm", "property": "band gap", "method": {"name": "HSE06, without phonons or spin–orbit coupling, but for the values that name the coupling", "program": "dft", "known_error": "In our tests on 31 oxides and halides of Zn, Cd, Ga, In, Ge, Sn or Sb, HSE06's gap was nearly always narrower than the measured one, by 0.55 eV on average."}, "notes": ["HSE06's band edges were sought on its k-mesh, at points where the ground state's bands lie at or near their edges, and where its own levels pointed to a narrower gap. So a place that symmetry doesn't fix is usually taken from those bands, and is only rough.", "The change that spin–orbit coupling makes to the gap is from HSE06 made self-consistent with it.", "Coordinates of k are in the reciprocal axes of the conventional cell.", "The remaining notes are on the crystal's structure and ground state.", "Nearly all the compounds of Ra from which the hull is built are copies of like elements' compounds, so a missing competing phase is likelier than usual."], "values": {"band_gap_eV": 3.42, "gap_type": "indirect", "valence_top_at": "near k = (0.48, 0, 0)", "conduction_bottom_at": "near k = (0.32, 0, 0)", "least_direct_gap_eV": 3.47, "least_direct_gap_at": "near k = (0.33, 0, 0)", "band_gap_with_spin_orbit_eV": 3.4, "least_direct_gap_with_spin_orbit_eV": 3.45}, "structure": {"cell": {"a": 6.143, "b": 14.817, "c": 5.649}, "sites": [["Ra", "4c", 0, 0.1095, 0.25], ["Sb", "4c", 0, 0.4401, 0.25], ["O", "8e", 0.2916, 0, 0], ["I", "4c", 0, 0.7461, 0.25]], "relaxed_in": "r²SCAN+rVV10", "starting_structure": "a guess, made by putting other elements into another crystal's structure, with its cell estimated from like compounds, by learned potentials and a fit to DFT's volumes"}, "ground_state": {"method": "r²SCAN+rVV10", "program": "dft", "energy_above_hull_meV_per_atom": 0, "band_gap_eV": 2.78, "band_gap_with_spin_orbit_eV": 2.76, "magnetic_order": "none"}, "notes_on_the_results": {"notes": ["At their nearest, the two edges' k-points lie 0.17 Å⁻¹ apart."]}, "run_times": {"this_property": ["HSE06 single point with band energies, 2 runs (10 atoms): 14 s (3×3×3 k-mesh, bands at 3 k-points) and 16 s (36 k-points, bands at 4 k-points) on 16 vCPUs (Intel Xeon).", "HSE06+SOC single point with band energies (10 atoms, 3×3×3 k-mesh, bands at 3 k-points): 12 min on 32 vCPUs (Intel Xeon).", "Together these used 6.7 vCPU-hours."]}}